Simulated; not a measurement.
{"formula": "Ra3Sc2UO9", "space_group": "P-3m1", "property": "effective masses", "method": {"name": "r²SCAN without spin–orbit coupling or phonons, as the bare bands' conductivity masses, averaged over each edge's carriers at 300 K", "program": "The DFT code and BoltzTraP2 26.3.1"}, "notes": ["A carrier's mass is the harmonic mean over directions.", "The distance to the next band is the least at one k-point, among the states within 0.1 eV of the edge.", "A density-of-states mass gives the effective density of states at 300 K, and can lie under the conductivity mass where a band isn't parabolic.", "Values are capped at 50 mₑ. A heavier mass is only rough, and the interpolation's noise can make it far too light.", "In reality an actinide's 5f bands are much changed by spin–orbit coupling and by correlation, which are left out, so the figures for any edge that is made of them are only a rough guide.", "The remaining notes are on the crystal's structure and ground state.", "Nearly all the compounds of Ra from which the hull is built are copies of like elements' compounds, so a missing competing phase is likelier than usual.", "Where empty 5f levels set the gap, that in r²SCAN can be far narrower than a hybrid functional's, and we haven't tested it against measurement.", "With spin–orbit coupling a gap in r²SCAN is usually too narrow, so it needn't be nearer the real one than the gap without."], "caution": "Some of these results are doubtful; see the notes after them.", "values": {"electron_mass_mₑ": "over 50", "electron_masses_by_direction_mₑ": {"in the ab plane": "over 50", "along c": 25}, "electron_density_of_states_mass_mₑ": 26, "effective_density_of_conduction_states_at_300_K_per_cm3": 3.2e+21, "conduction_bottom_at": "A", "distance_to_the_next_conduction_band_eV": 0.76, "hole_mass_mₑ": 1.7, "hole_masses_by_direction_mₑ": {"in the ab plane": 1.5, "along c": 2.3}, "hole_density_of_states_mass_mₑ": 5.5, "effective_density_of_valence_states_at_300_K_per_cm3": 3.2e+20, "valence_top_at": "L", "distance_to_the_next_valence_band_eV": 0.01}, "structure": {"cell": {"a": 6.012, "c": 7.411}, "sites": [["Ra", "1a", 0, 0, 0], ["Ra", "2d", "1/3", "2/3", 0.3207], ["Sc", "2d", "1/3", "2/3", 0.8511], ["U", "1b", 0, 0, 0.5], ["O", "3e", 0.5, 0, 0], ["O", "6i", 0.1639, 0.8361, 0.6629]], "relaxed_in": "r²SCAN", "starting_structure": "a guess, made by putting other elements into another crystal's structure, with its cell estimated from like compounds, by learned potentials and a fit to DFT's volumes"}, "ground_state": {"method": "r²SCAN", "program": "dft", "energy_above_hull_meV_per_atom": 0, "magnetic_order": "none"}, "notes_on_the_results": {"notes": ["Electrons, whose edge lies at A: 460 mₑ in the ab plane and 25.4 along c, with a harmonic mean of 69. Their density-of-states mass, with all bands and valleys, is 25.6 mₑ. At the edge's own wavevector, the next band lies 0.79 eV higher. Among the states within 0.1 eV of the edge, that vertical distance falls to about 0.76 eV.", "The gap of these bands, 1.93 eV, is well under HSE06's with spin–orbit coupling, 3.32, so their edges may be other states than the real ones, or have other shapes."], "on_the_method": {"known_error": "We have no test on bands as narrow as its electrons', whose masses depend strongly on the functional, and whose real carriers often hop as small polarons."}}, "run_times": {"this_property": ["r²SCAN single point with band energies, 3 runs (15 atoms, 36 k-points): from 11 s (bands at 1 k-point) to 28 s (bands at 38 k-points) on 4 vCPUs (Intel Xeon), summing to 63 s.", "r²SCAN single point with band energies, 4 runs (15 atoms, 36 k-points): from 20 s (bands at 229 k-points) to 39 s (bands at 320 k-points) on 16 vCPUs (Intel Xeon), summing to 1.9 min.", "BoltzTraP2, band interpolation and Boltzmann transport (15 atoms, 5 bands, 516 irreducible k-points): 17 s on 4 vCPUs (Intel Xeon).", "Together these used 36 vCPU-minutes."]}}